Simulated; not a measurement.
{"series": "Adsorption of compounds of Al on amorphous HfO₂ with 6.7 OH per nm²", "what_changes": "the ligands", "about": "These values are gathered from the members' own records, and the series may have further members that aren't given here. A pair of members is compared in the methods that have both. The methods disagree on it if two put it in opposite orders, each by more than any stated margin, and it's otherwise too close to tell if one is within that margin. Signs are counted likewise. A percentage is null where the mean size is within the margin. Agreement between methods doesn't show that they're right.", "quantities": [{"quantity": "adsorption energy, in eV", "methods_and_checks": ["Plane-wave PAW DFT, with one adsorbate in a periodic slab's cell. A learned potential proposed the poses, r²SCAN+rVV10 relaxed the best, and the other functionals took its lowest structure, which they relaxed again on metals and left as it was elsewhere, so another form may be lower in them. Each value is for the lowest structure found in which the adsorbate stays whole, counted from the clean slab and the free adsorbate, and is negative for binding. A member that reacted in every start, or in effect in its lowest structure, is missing. Reactions weren't searched for and no barrier was calculated, so a member with no remark on a lower product may be only metastable too. Members can also differ in their cell, as each one's coverage shows, and unlike surfaces in their slab's thickness and in how fully they're ended."], "members": [{"member": "AlCl3", "note": "0.8 per nm²; Al bonded to the surface's O at 1.75 Å, hydrogen-bonded, with 1 O–H bond of the slab opened, reaching below the outermost atoms; counted from the monomer, though its vapour can be largely dimers; its class is unchecked against measurements", "r²SCAN+rVV10": -2.95, "rev-vdW-DF2": -2.64, "RPBE-D3": -2.47, "HSE06-D3": -3.13, "ωB97M-V": -2.9}, {"member": "AlMeCl2", "note": "0.8 per nm²; Cl bonded to the surface's Hf at 2.68 Å, hydrogen-bonded, with 1 Al–Cl bond much stretched, reaching below the outermost atoms; counted from the monomer, though its vapour can be largely dimers; its class is unchecked against measurements; its own record has a doubt", "r²SCAN+rVV10": -2.74, "rev-vdW-DF2": -2.32, "RPBE-D3": -2.12, "HSE06-D3": -2.83, "ωB97M-V": -2.77}, {"member": "AlHMe2", "note": "0.8 per nm²; Al bonded to the surface's O at 1.83 Å, reaching below the outermost atoms; counted from the monomer, though its vapour can be largely dimers; its class is unchecked against measurements", "r²SCAN+rVV10": -2.17, "rev-vdW-DF2": -1.85, "RPBE-D3": -1.82, "HSE06-D3": -2.3, "ωB97M-V": -2.13}, {"member": "AlMe2Cl", "note": "0.8 per nm²; Al bonded to the surface's O at 1.83 Å, hydrogen-bonded; counted from the monomer, though its vapour can be largely dimers; its class is unchecked against measurements", "r²SCAN+rVV10": -2.18, "rev-vdW-DF2": -1.88, "RPBE-D3": -1.82, "HSE06-D3": -2.29, "ωB97M-V": -2.12}, {"member": "AlMe3", "note": "0.8 per nm²; Al bonded to the surface's O at 1.81 Å, with 1 Hf–O bond of the slab opened; counted from the monomer, though its vapour can be largely dimers; its class is unchecked against measurements", "r²SCAN+rVV10": -1.72, "rev-vdW-DF2": -1.45, "RPBE-D3": -1.35, "HSE06-D3": -1.69, "ωB97M-V": -1.65}, {"member": "AlMe2(OiPr)", "note": "0.8 per nm²; O bonded to the surface's Hf at 2.23 Å, reaching below the outermost atoms; counted from the monomer, though its vapour can be largely dimers; its class is unchecked against measurements", "r²SCAN+rVV10": -2.68, "rev-vdW-DF2": -2.25, "RPBE-D3": -2.23, "HSE06-D3": -2.84, "ωB97M-V": -2.79}, {"member": "AlEt3", "note": "0.8 per nm²; Al bonded to the surface's O at 1.89 Å; counted from the monomer, though its vapour can be largely dimers; its class is unchecked against measurements", "r²SCAN+rVV10": -2.01, "rev-vdW-DF2": -1.66, "RPBE-D3": -1.71, "HSE06-D3": -2.13, "ωB97M-V": -2.0}, {"member": "Al(NMe2)3", "note": "0.8 per nm²; Al bonded to the surface's O at 1.82 Å, hydrogen-bonded, reaching below the outermost atoms; counted from the monomer, though its vapour can be largely dimers; the search also met a lower product of a reaction, at -2.99 eV in r²SCAN+rVV10; its class is unchecked against measurements", "r²SCAN+rVV10": -2.54, "rev-vdW-DF2": -2.12, "RPBE-D3": -2.12, "HSE06-D3": -2.57, "ωB97M-V": -2.52}], "agreement": {"margin": 0.05, "all methods": {"on_each_member's_sign": {"agree": 8, "disagree": 0}, "on_each_pair's_order": {"agree": 25, "disagree": 1, "too_close_to_tell": 2}}, "rev-vdW-DF2 against r²SCAN+rVV10": {"on_each_member's_sign": {"agree": 8, "disagree": 0}, "on_each_pair's_order": {"agree": 27, "disagree": 0, "too_close_to_tell": 1}, "mean_difference": 0.353, "mean_absolute_difference_as_percent_of_the_mean_size": 14.8, "mean_absolute_difference_in_changes_between_members_as_percent_of_their_mean_size": 14.7}, "RPBE-D3 against r²SCAN+rVV10": {"on_each_member's_sign": {"agree": 8, "disagree": 0}, "on_each_pair's_order": {"agree": 25, "disagree": 1, "too_close_to_tell": 2}, "mean_difference": 0.419, "mean_absolute_difference_as_percent_of_the_mean_size": 17.6, "mean_absolute_difference_in_changes_between_members_as_percent_of_their_mean_size": 22.7}, "HSE06-D3 against r²SCAN+rVV10": {"on_each_member's_sign": {"agree": 8, "disagree": 0}, "on_each_pair's_order": {"agree": 26, "disagree": 0, "too_close_to_tell": 2}, "mean_difference": -0.0987, "mean_absolute_difference_as_percent_of_the_mean_size": 4.5, "mean_absolute_difference_in_changes_between_members_as_percent_of_their_mean_size": 15.9}, "ωB97M-V against r²SCAN+rVV10": {"on_each_member's_sign": {"agree": 8, "disagree": 0}, "on_each_pair's_order": {"agree": 26, "disagree": 0, "too_close_to_tell": 2}, "mean_difference": 0.0138, "mean_absolute_difference_as_percent_of_the_mean_size": 2.1, "mean_absolute_difference_in_changes_between_members_as_percent_of_their_mean_size": 13.1}}}]}